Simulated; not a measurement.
{"subject": "Diffusion of Sb in place of Si, with one Si vacancy, along the (011) twin boundary of TiSi2 (C54)", "series": ["Vacancies, alone or with a guest, diffusing along the (011) twin boundary of TiSi2 (C54), in which the moving element changes", "Diffusion of Sb in place of Si, with one Si vacancy, along grain boundaries of TiSi2 (C54), in which the boundary changes"], "method": "Plane-wave PAW r²SCAN, at a cutoff of 360 eV, with no spin–orbit coupling, zero-point energy, tunnelling or entropy. The periodic cell has 192 sites and one defect, 11.2 Å from its images. Its size is fixed, as are the atoms at its second boundary, 12.0 Å away. The perfect crystal's cell has 96 sites, and meshes that are about as dense. A learned potential proposed the defect's forms and the hops between them, some of several atoms at once, within about 4.5 Å of the boundary. An optimiser of ours then relaxed on r²SCAN's forces the forms that might be lowest, and the forms and saddles of the lowest routes, aiming at 0.03 eV/Å, on 4 k-points and with a Gaussian smearing of 0.25 eV. Those runs had no spin. It passed by those of the host's hops that the potential, corrected by the case's DFT results, put about 0.3 eV or more under their route's top. Hops in which atoms pass from site to site in a ring round the cell, or that take an antisite about half its width from the rest of the defect, were left out. Each relaxed hop was traced from end to end, in steps that move no atom by more than about 1 Å, so a short one may have no points but its ends and its top. No frequencies were calculated. Each energy is a single point on 22 k-points, with a search for lower electronic states, extrapolated from a smearing of 0.15 eV. There the program solves a few k-points and interpolates to the rest, and the search's trials take a coarser mesh. The other methods are such single points on r²SCAN's deciding structures, on 22 k-points, scaled to their own volume of TiSi2: PBEsol (330 eV, lengths × 0.996) and RPBE (330 eV, lengths × 1.0114). Lengths, charges and moments are r²SCAN's. A route is a chain of hops that carries Sb on without end, at least partly along the named direction, and its migration barrier is its highest point over that defect's lowest form. A guest and its vacancy or extra atom travel together, within about half the cell's width, so routes on which they part are left out. Of the host's atoms only Si was sent from site to site, so forms and routes with antisites weren't sought, though any that turned up count. They could raise or lower the barrier. Each migration barrier counts from the lowest state in its own cell, so where the boundary binds the mover it can have a higher one than the crystal and still carry more.", "known_errors": "In random cases without a gap, a second search, twice as hard and on another potential, changed the easiest direction's value by 0.03 eV on average (2% of the mean value), and by over 0.1 eV in 4 of 32, and the other direction's by 0.02 eV on average (1% of the mean value), and by over 0.1 eV in 3 of 32. In tests, mostly of metals' grain boundaries, a new search in a cell of about twice the area changed the easiest direction's value by 0.15 eV on average (8% of the mean value), and by over 0.1 eV in 7 of 12, and the other direction's by 0.13 eV on average (6% of the mean value), and by over 0.1 eV in 3 of 11. One ordered boundary or interface at 0 K isn't a real one, which is more disordered and has many routes. ", "lab_check": "Too few measurements could be compared to pass or fail our migration barriers in conducting compounds. The mean error of r²SCAN was 1.56 eV for 3 loosely measured activation energies of guests in films of TiN (205% of their size, with all of ours too high). Such measurements disagree widely, and a film may have open gaps between its grains.", "clean_boundary": {"method": "r²SCAN", "crystal": "C54", "disorientation_deg": 88.03, "energy_J_m2": 0.273, "excess_volume_A": 0.12, "work_of_separation_J_m2": 3.71, "roomiest_hole_radius_A": 2.19, "roomiest_hole_radius_in_the_bulk_A": 1.74, "repeat_in_coincidence_cells": 1, "found_by": "A search of 1,394 trials on interatomic potentials, ranked by the learned PET-MAD, varied the grains' slide, the boundary's number of atoms and its repeat, at the crystal's composition. r²SCAN relaxed the lowest candidates, and this is the lowest of those that ended soundly, or the simplest that ties with it."}, "in_the_perfect_crystal": [{"defect": "Sb in place of Si, with one Si vacancy", "searched": {"PET-MAD": {"starts": 48, "forms": 22, "paths": 80}, "r²SCAN": {"forms": 7, "paths": 5, "further_tops_looked_at": 2}}, "forms": [{"form": "A", "Sb": {"neighbours_A": {"Ti": [2.61, 2.7, 2.7, 2.85, 2.88], "Si": [2.74, 2.77, 2.8, 2.99, 3.08, 3.08, 3.27, 3.38]}, "next_atom_beyond_those_A": 4.06, "Voronoi_volume_A3": 17.2, "from_the_nearest_Si_site_A": 0.21, "Bader_charge_e": -0.59}, "emptiest_Si_site_before_it_was_emptied": {"neighbours_A": {"Si": [2.52, 2.52, 2.67, 2.79, 2.79, 3.19, 3.19, 3.19, 3.19], "Ti": [2.55, 2.55, 2.74, 2.74, 2.78]}, "next_atom_beyond_those_A": 4.18, "Voronoi_volume_A3": 13.9}, "nearest_atom_to_that_site_now_A": 2.31, "Sb_to_that_A": 2.31, "over_the_lowest_form_eV": {"r²SCAN": 0.0}}, {"form": "B", "Sb": {"neighbours_A": {"Ti": [2.6, 2.65, 2.75, 2.77, 2.91], "Si": [2.63, 2.75, 2.87, 2.96, 3.1, 3.23, 3.25, 3.3]}, "next_atom_beyond_those_A": 4.07, "Voronoi_volume_A3": 16.7, "from_the_nearest_Si_site_A": 0.18, "Bader_charge_e": -0.67}, "emptiest_Si_site_before_it_was_emptied": {"neighbours_A": {"Si": [2.52, 2.52, 2.67, 2.79, 2.79, 3.19, 3.19, 3.19, 3.19], "Ti": [2.55, 2.55, 2.74, 2.74, 2.78]}, "next_atom_beyond_those_A": 4.18, "Voronoi_volume_A3": 13.9}, "nearest_atom_to_that_site_now_A": 2.54, "Sb_to_that_A": 2.61, "over_the_lowest_form_eV": {"r²SCAN": 0.13}}, {"form": "C", "Sb": {"neighbours_A": {"Ti": [2.63, 2.63, 2.76, 2.77, 2.84], "Si": [2.68, 2.68, 2.82, 2.9, 2.91, 3.19, 3.21, 3.22, 3.23]}, "next_atom_beyond_those_A": 4.17, "Voronoi_volume_A3": 15.4, "from_the_nearest_Si_site_A": 0.03, "Bader_charge_e": -0.58}, "emptiest_Si_site_before_it_was_emptied": {"neighbours_A": {"Si": [2.52, 2.52, 2.67, 2.79, 2.79, 3.19, 3.19, 3.19, 3.19], "Ti": [2.55, 2.55, 2.74, 2.74, 2.78]}, "next_atom_beyond_those_A": 4.18, "Voronoi_volume_A3": 13.9}, "nearest_atom_to_that_site_now_A": 2.52, "Sb_to_that_A": 4.73, "over_the_lowest_form_eV": {"r²SCAN": 0.44}}, {"form": "D", "Sb": {"neighbours_A": {"Ti": [2.62, 2.62, 2.77, 2.77, 2.82], "Si": [2.69, 2.69, 2.79, 2.89, 2.89, 3.21, 3.21, 3.22, 3.22]}, "next_atom_beyond_those_A": 4.19, "Voronoi_volume_A3": 15.3, "from_the_nearest_Si_site_A": 0.01, "Bader_charge_e": -0.6}, "emptiest_Si_site_before_it_was_emptied": {"neighbours_A": {"Si": [2.52, 2.52, 2.67, 2.79, 2.79, 3.19, 3.19, 3.19, 3.19], "Ti": [2.55, 2.55, 2.74, 2.74, 2.78]}, "next_atom_beyond_those_A": 4.18, "Voronoi_volume_A3": 13.9}, "nearest_atom_to_that_site_now_A": 2.52, "Sb_to_that_A": 5.47, "over_the_lowest_form_eV": {"r²SCAN": 0.49}}], "main_hops": [{"hop": 1, "between_forms": ["B", "B"], "atoms_that_move_A": [["Sb", 2.43]], "Sb_at_the_top": {"neighbours_A": {"Si": [2.53, 2.53], "Ti": [2.61, 2.61, 2.61, 2.97, 2.97]}, "next_atom_beyond_those_A": 3.61, "Voronoi_volume_A3": 18.7, "Bader_charge_e": -0.83}, "top_over_its_two_ends_eV": {"r²SCAN": [0.59, 0.59]}, "top_over_the_lowest_form_eV": {"r²SCAN": 0.73}}, {"hop": 2, "between_forms": ["D", "C"], "atoms_that_move_A": [["Si", 2.65]], "Si_at_the_top": {"neighbours_A": {"Si": [2.31, 2.34], "Ti": [2.49, 2.5, 2.53, 2.82, 2.98]}, "next_atom_beyond_those_A": 3.54, "Voronoi_volume_A3": 16.7, "Bader_charge_e": -0.71}, "top_over_its_two_ends_eV": {"r²SCAN": [0.41, 0.45]}, "top_over_the_lowest_form_eV": {"r²SCAN": 0.89}}], "lowest_route_in_any_direction": {"hops_in_a_repeat": 10, "repeat_A": 4.75, "highest_hop": 2, "migration_barrier_eV": {"r²SCAN": 0.89, "PBEsol": 1.01, "RPBE": 0.9}}}], "at_the_boundary": [{"defect": "Sb in place of Si, with one Si vacancy", "searched": {"PET-MAD": {"starts": 102, "forms": 82, "paths": 236}, "r²SCAN": {"forms": 18, "paths": 15, "further_tops_looked_at": 10}}, "forms": [{"form": "A", "Sb": {"height_A": 0.55, "neighbours_A": {"Ti": [2.66, 2.66, 2.78, 2.86, 3.16], "Si": [2.74, 2.97, 3.07, 3.2]}, "next_atom_beyond_those_A": 3.33, "Voronoi_volume_A3": 19.5, "from_the_nearest_Si_site_A": 0.62, "Bader_charge_e": -0.53}, "emptiest_Si_site_before_it_was_emptied": {"height_A": 1.15, "neighbours_A": {"Si": [2.31, 2.47, 2.7, 2.71], "Ti": [2.48, 2.59, 2.66, 2.79, 2.84]}, "next_atom_beyond_those_A": 3.07, "Voronoi_volume_A3": 14.1}, "nearest_atom_to_that_site_now_A": 1.7, "Sb_to_that_A": 1.7, "over_the_lowest_form_eV": {"r²SCAN": 0.0}}, {"form": "B", "Sb": {"height_A": 1.91, "neighbours_A": {"Ti": [2.64, 2.7, 2.77, 2.78, 2.9], "Si": [2.69, 2.72, 2.89, 2.91, 3.18, 3.2, 3.38]}, "next_atom_beyond_those_A": 3.83, "Voronoi_volume_A3": 17.2, "from_the_nearest_Si_site_A": 0.15, "Bader_charge_e": -0.68}, "emptiest_Si_site_before_it_was_emptied": {"height_A": 1.15, "neighbours_A": {"Si": [2.31, 2.47, 2.7, 2.71], "Ti": [2.48, 2.59, 2.66, 2.79, 2.84]}, "next_atom_beyond_those_A": 3.07, "Voronoi_volume_A3": 14.1}, "nearest_atom_to_that_site_now_A": 2.2, "Sb_to_that_A": 2.57, "over_the_lowest_form_eV": {"r²SCAN": 0.57}}, {"form": "C", "Sb": {"height_A": 1.25, "neighbours_A": {"Si": [2.57, 2.87], "Ti": [2.6, 2.67, 2.69, 2.82, 3.11]}, "next_atom_beyond_those_A": 3.24, "Voronoi_volume_A3": 18.9, "from_the_nearest_Si_site_A": 1.2, "Bader_charge_e": -0.73}, "emptiest_Si_site_before_it_was_emptied": {"height_A": 1.15, "neighbours_A": {"Si": [2.31, 2.47, 2.7, 2.71], "Ti": [2.48, 2.59, 2.66, 2.79, 2.84]}, "next_atom_beyond_those_A": 3.07, "Voronoi_volume_A3": 14.1}, "nearest_atom_to_that_site_now_A": 1.7, "Sb_to_that_A": 1.7, "over_the_lowest_form_eV": {"r²SCAN": 0.65}}, {"form": "D", "Sb": {"height_A": 1.18, "neighbours_A": {"Si": [2.51, 2.61, 2.91, 3.03], "Ti": [2.63, 2.65, 2.72, 2.8, 2.96]}, "next_atom_beyond_those_A": 3.25, "Voronoi_volume_A3": 16.9, "from_the_nearest_Si_site_A": 0.17, "Bader_charge_e": -0.72}, "emptiest_Si_site_before_it_was_emptied": {"height_A": 1.99, "neighbours_A": {"Si": [2.47, 2.57, 2.7, 2.71, 2.72, 3.2, 3.2, 3.25], "Ti": [2.57, 2.58, 2.75, 2.76, 2.77]}, "next_atom_beyond_those_A": 3.91, "Voronoi_volume_A3": 14.1}, "nearest_atom_to_that_site_now_A": 1.61, "Sb_to_that_A": 2.53, "host_atoms_well_off_their_sites": 1, "over_the_lowest_form_eV": {"r²SCAN": 1.26}}, {"form": "E", "Sb": {"height_A": 1.07, "neighbours_A": {"Si": [2.48, 2.67, 2.85, 2.89, 3.19, 3.2, 3.21], "Ti": [2.59, 2.7, 2.77, 2.79, 2.9]}, "next_atom_beyond_those_A": 3.86, "Voronoi_volume_A3": 16.1, "from_the_nearest_Si_site_A": 0.11, "Bader_charge_e": -0.72}, "emptiest_Si_site_before_it_was_emptied": {"height_A": 1.15, "neighbours_A": {"Si": [2.31, 2.47, 2.7, 2.71], "Ti": [2.48, 2.59, 2.66, 2.79, 2.84]}, "next_atom_beyond_those_A": 3.07, "Voronoi_volume_A3": 14.1}, "nearest_atom_to_that_site_now_A": 2.23, "Sb_to_that_A": 4.71, "over_the_lowest_form_eV": {"r²SCAN": 1.36}}, {"form": "F", "Sb": {"height_A": 1.04, "neighbours_A": {"Si": [2.49, 2.66, 2.82, 2.9, 3.21, 3.21, 3.21], "Ti": [2.6, 2.69, 2.76, 2.79, 2.88]}, "next_atom_beyond_those_A": 3.86, "Voronoi_volume_A3": 16.2, "from_the_nearest_Si_site_A": 0.14, "Bader_charge_e": -0.71}, "emptiest_Si_site_before_it_was_emptied": {"height_A": 1.15, "neighbours_A": {"Si": [2.31, 2.47, 2.7, 2.71], "Ti": [2.48, 2.59, 2.66, 2.79, 2.84]}, "next_atom_beyond_those_A": 3.07, "Voronoi_volume_A3": 14.1}, "nearest_atom_to_that_site_now_A": 2.19, "Sb_to_that_A": 5.33, "over_the_lowest_form_eV": {"r²SCAN": 1.4}}, {"form": "G", "Sb": {"height_A": 1.07, "neighbours_A": {"Si": [2.47, 2.66, 2.83, 2.91, 3.18, 3.22, 3.23], "Ti": [2.59, 2.69, 2.77, 2.79, 2.86]}, "next_atom_beyond_those_A": 3.87, "Voronoi_volume_A3": 16.1, "from_the_nearest_Si_site_A": 0.1, "Bader_charge_e": -0.72}, "emptiest_Si_site_before_it_was_emptied": {"height_A": 1.15, "neighbours_A": {"Si": [2.31, 2.47, 2.7, 2.71], "Ti": [2.48, 2.59, 2.66, 2.79, 2.84]}, "next_atom_beyond_those_A": 3.07, "Voronoi_volume_A3": 14.1}, "nearest_atom_to_that_site_now_A": 2.21, "Sb_to_that_A": 4.82, "over_the_lowest_form_eV": {"r²SCAN": 1.4}}, {"form": "H", "Sb": {"height_A": 1.05, "neighbours_A": {"Si": [2.47, 2.66, 2.83, 2.89, 3.2, 3.2, 3.21], "Ti": [2.59, 2.69, 2.78, 2.79, 2.89]}, "next_atom_beyond_those_A": 3.85, "Voronoi_volume_A3": 16.1, "from_the_nearest_Si_site_A": 0.13, "Bader_charge_e": -0.72}, "emptiest_Si_site_before_it_was_emptied": {"height_A": 1.15, "neighbours_A": {"Si": [2.31, 2.47, 2.7, 2.71], "Ti": [2.48, 2.59, 2.66, 2.79, 2.84]}, "next_atom_beyond_those_A": 3.07, "Voronoi_volume_A3": 14.1}, "nearest_atom_to_that_site_now_A": 2.21, "Sb_to_that_A": 5.2, "over_the_lowest_form_eV": {"r²SCAN": 1.4}}], "main_hops": [{"hop": 1, "between_forms": ["D", "B"], "atoms_that_move_A": [["Sb", 2.4], ["Si", 1.45]], "Sb_at_the_top": {"height_A": 1.62, "neighbours_A": {"Si": [2.52, 2.61, 2.9], "Ti": [2.61, 2.65, 2.65, 2.84]}, "next_atom_beyond_those_A": 3.21, "Voronoi_volume_A3": 18.3, "Bader_charge_e": -0.72}, "top_over_its_two_ends_eV": {"r²SCAN": [0.29, 0.98]}, "top_over_the_lowest_form_eV": {"r²SCAN": 1.55}}, {"hop": 2, "between_forms": ["C", "E"], "atoms_that_move_A": [["Si", 2.47], ["Sb", 1.65]], "Sb_at_the_top": {"height_A": 1.1, "neighbours_A": {"Si": [2.49, 2.73, 2.94, 3.04, 3.05, 3.22, 3.26], "Ti": [2.58, 2.7, 2.74, 2.77, 3.02]}, "next_atom_beyond_those_A": 3.76, "Voronoi_volume_A3": 16.6, "Bader_charge_e": -0.67}, "top_over_its_two_ends_eV": {"r²SCAN": [0.92, 0.2]}, "top_over_the_lowest_form_eV": {"r²SCAN": 1.56}}, {"hop": 3, "between_forms": ["one that isn't listed", "one that isn't listed"], "atoms_that_move_A": [["Si", 2.06], ["Si", 1.25]], "Si_at_the_top": {"height_A": 0.3, "neighbours_A": {"Ti": [2.5, 2.52], "Si": [2.5]}, "next_atom_beyond_those_A": 2.82, "Voronoi_volume_A3": 18.1, "Bader_charge_e": -0.54}, "top_over_the_lowest_form_eV": {"r²SCAN": 1.69}}, {"hop": 4, "between_forms": ["A", "one that isn't listed"], "atoms_that_move_A": [["Si", 2.55], ["Si", 2.33]], "Si_at_the_top": {"height_A": 1.74, "neighbours_A": {"Si": [2.31, 2.38, 2.82, 2.99], "Ti": [2.5, 2.54, 2.56, 2.82, 3.01]}, "next_atom_beyond_those_A": 3.51, "Voronoi_volume_A3": 15.2, "Bader_charge_e": -0.69}, "top_over_the_lowest_form_eV": {"r²SCAN": 1.75}}, {"hop": 5, "between_forms": ["G", "F"], "atoms_that_move_A": [["Si", 2.09]], "Si_at_the_top": {"height_A": 0.28, "neighbours_A": {"Ti": [2.48, 2.5], "Si": [2.52]}, "next_atom_beyond_those_A": 2.84, "Voronoi_volume_A3": 18.2, "Bader_charge_e": -0.54}, "top_over_its_two_ends_eV": {"r²SCAN": [0.37, 0.37]}, "top_over_the_lowest_form_eV": {"r²SCAN": 1.77}}, {"hop": 6, "between_forms": ["A", "H"], "atoms_that_move_A": [["Si", 2.71], ["Si", 2.64]], "Si_at_the_top": {"height_A": 1.31, "neighbours_A": {"Ti": [2.43, 2.46, 2.72, 2.72], "Sb": [2.48], "Si": [2.52, 2.58, 2.96, 3.02]}, "next_atom_beyond_those_A": 3.22, "Voronoi_volume_A3": 14.9, "Bader_charge_e": -0.46}, "top_over_its_two_ends_eV": {"r²SCAN": [1.92, 0.51]}, "top_over_the_lowest_form_eV": {"r²SCAN": 1.92}}], "lowest_route_along_[100]": {"hops_in_a_repeat": 14, "repeat_A": {"[100]": 4.78, "[01-1]": 0.0}, "highest_hop": 6, "migration_barrier_eV": {"r²SCAN": 1.92, "PBEsol": 1.89, "RPBE": 1.81}}, "lowest_route_along_[01-1]": {"hops_in_a_repeat": 30, "repeat_A": {"[100]": 0.0, "[01-1]": 5.92}, "highest_hop": 5, "migration_barrier_eV": {"r²SCAN": 1.77, "PBEsol": 1.76, "RPBE": 1.65}}}], "result": {"in the perfect crystal": {"migration_barrier_eV": {"r²SCAN": 0.89, "PBEsol": 1.01, "RPBE": 0.9}}, "along [100]": {"migration_barrier_eV": {"r²SCAN": 1.92, "PBEsol": 1.89, "RPBE": 1.81}}, "along [01-1]": {"migration_barrier_eV": {"r²SCAN": 1.77, "PBEsol": 1.76, "RPBE": 1.65}}, "segregation_energy_eV_negative_if_bound": {"r²SCAN": -0.96, "PBEsol": -1.06, "RPBE": -0.97}, "easiest_top_over_the_lowest_state_in_the_perfect_crystal_eV": {"r²SCAN": 0.8, "PBEsol": 0.7, "RPBE": 0.68}, "easiest_direction_less_the_perfect_crystal_eV": {"r²SCAN": 0.88, "PBEsol": 0.75, "RPBE": 0.75}, "agreement": "The methods agree on the sign. In r²SCAN, PBEsol and RPBE the migration barrier is higher along the boundary. They span 0.13 eV, or 15% of the largest.", "with_the_segregation_energy_counted": {"about": "That difference plus the segregation energy is the change in the activation energy of the flux that this defect carries, while it's dilute and in equilibrium with the perfect crystal. A strongly bound one soon fills its sites, and then gains less. Another defect may carry more.", "easiest_direction_less_the_perfect_crystal_eV": {"r²SCAN": -0.09, "PBEsol": -0.31, "RPBE": -0.22}, "agreement": "The methods agree on the sign. In r²SCAN, PBEsol and RPBE that flux has a lower activation energy along the boundary. They span 0.22 eV, or 71% of the largest."}, "log10_rates": {"about": "The common logarithm of (kT/h) exp(−E/kT), per second, with that migration barrier as E. The prefactor is assumed, and entropies and correlation are left out, so it may be off by a few powers of ten. It's for a defect that is already there.", "at_100_C": {"easiest direction": {"r²SCAN": -11.0, "PBEsol": -10.9, "RPBE": -9.4, "spread": 1.6}, "perfect crystal": {"r²SCAN": 0.9, "PBEsol": -0.8, "RPBE": 0.7, "spread": 1.7}}, "at_400_C": {"easiest direction": {"r²SCAN": -0.1, "PBEsol": -0.0, "RPBE": 0.8, "spread": 0.9}, "perfect crystal": {"r²SCAN": 6.5, "PBEsol": 5.6, "RPBE": 6.4, "spread": 0.9}}}}, "structures": {"of": "Sb in place of Si, with one Si vacancy, at the boundary, relaxed in r²SCAN", "cell_A": [[9.5577, 5.9227, 0.0], [-9.5577, 5.9227, 0.0], [0.0, 0.0, 23.9105]], "boundary_at_z_A": 11.96, "symbols": "Ti Ti Ti Ti Ti Ti Ti Ti Si Si Si Si Si Si Si Si Si Si Si Si Si Si Si Si Si Si Si Si Si Si Si Si Si Si Si Si Si Si Si Si Ti Ti Ti Ti Ti Ti Ti Ti Ti Ti Ti Ti Ti Ti Ti Ti Ti Ti Ti Ti Ti Ti Ti Ti Ti Ti Ti Ti Ti Ti Ti Ti Ti Ti Ti Ti Ti Ti Ti Ti Ti Ti Ti Ti Ti Ti Ti Ti Ti Ti Ti Ti Ti Ti Ti Ti Si Si Si Si Si Si Si Si Si Si Si Si Si Si Si Si Si Si Si Si Si Si Si Si Si Si Si Si Si Si Si Si Si Si Si Si Si Si Si Si Si Si Si Si Si Si Si Si Si Si Si Si Si Si Si Si Si Si Si Si Si Si Si Si Si Si Si Si Si Si Si Si Si Si Si Si Si Si Si Si Si Si Si Si Si Si Si Si Si Si Si Si Si Si Sb", "lowest_form_A": [[-4.14, 10.6, 0.0], [-0.64, 7.63, 0.0], [0.64, 4.67, 0.0], [4.14, 1.71, 0.0], [0.64, 10.6, 0.0], [4.14, 7.63, 0.0], [5.42, 10.6, 0.0], [8.92, 7.63, 0.0], [-1.78, 11.53, 1.15], [-3.0, 8.57, 1.15], [-0.6, 9.53, 1.99], [-4.18, 6.57, 1.99], [-0.6, 9.53, 21.92], [-4.18, 6.57, 21.92], [-3.0, 8.57, 22.76], [-1.78, 11.53, 22.76], [3.0, 5.61, 1.15], [1.78, 2.65, 1.15], [4.18, 3.61, 1.99], [0.6, 0.65, 1.99], [4.18, 3.61, 21.92], [0.6, 0.65, 21.92], [1.78, 2.65, 22.76], [3.0, 5.61, 22.76], [3.0, 11.53, 1.15], [1.78, 8.57, 1.15], [4.18, 9.53, 1.99], [0.6, 6.57, 1.99], [4.18, 9.53, 21.92], [0.6, 6.57, 21.92], [1.78, 8.57, 22.76], [3.0, 11.53, 22.76], [7.78, 11.53, 1.15], [6.56, 8.57, 1.15], [8.95, 9.53, 1.99], [5.38, 6.57, 1.99], [8.95, 9.53, 21.92], [5.38, 6.57, 21.92], [6.56, 8.57, 22.76], [7.78, 11.53, 22.76], [-1.78, 7.5, 3.03], [-3.0, 10.46, 3.03], [-0.6, 7.41, 5.98], [-4.18, 10.36, 5.98], [-2.98, 10.27, 8.97], [-1.78, 7.32, 8.95], [-0.58, 7.02, 11.94], [-4.29, 10.2, 11.96], [-2.98, 10.27, 14.94], [-1.78, 7.27, 15.01], [-4.18, 10.36, 17.93], [-0.6, 7.4, 17.92], [-1.78, 7.5, 20.88], [-3.0, 10.46, 20.88], [3.0, 1.57, 3.03], [1.78, 4.54, 3.03], [4.18, 1.48, 5.98], [0.6, 4.44, 5.98], [1.78, 4.33, 8.9], [3.0, 1.39, 8.92], [4.13, 1.25, 11.96], [0.63, 4.21, 11.96], [1.78, 4.33, 15.01], [3.02, 1.4, 14.98], [0.6, 4.44, 17.93], [4.18, 1.47, 17.94], [3.0, 1.57, 20.88], [1.78, 4.54, 20.88], [3.0, 7.5, 3.03], [1.78, 10.46, 3.03], [4.18, 7.4, 5.98], [0.59, 10.36, 5.99], [1.78, 10.27, 8.94], [3.0, 7.31, 8.92], [4.14, 7.15, 11.96], [0.73, 10.16, 11.96], [1.79, 10.26, 14.98], [2.99, 7.32, 14.99], [0.58, 10.36, 17.91], [4.18, 7.4, 17.93], [3.0, 7.5, 20.88], [1.78, 10.45, 20.88], [7.78, 7.5, 3.03], [6.56, 10.46, 3.03], [8.96, 7.4, 5.97], [5.38, 10.36, 5.98], [6.56, 10.27, 8.92], [7.78, 7.3, 8.93], [8.92, 7.17, 11.96], [5.42, 10.13, 11.96], [6.56, 10.27, 14.99], [7.78, 7.32, 14.99], [5.37, 10.36, 17.94], [8.97, 7.4, 17.94], [7.78, 7.49, 20.88], [6.56, 10.46, 20.88], [-4.19, 8.43, 3.98], [-0.59, 11.39, 3.98], [-1.79, 9.44, 5.03], [-2.99, 6.48, 5.03], [-1.79, 11.28, 6.94], [-2.98, 8.33, 6.95], [-4.19, 6.37, 7.97], [-0.6, 9.35, 8.03], [-4.21, 8.23, 9.95], [-0.56, 11.2, 9.93], [-3.02, 6.23, 10.8], [-2.97, 6.23, 13.11], [-4.11, 8.25, 13.9], [-0.58, 11.19, 13.98], [-0.63, 9.36, 15.84], [-4.18, 6.37, 15.94], [-2.98, 8.33, 16.97], [-1.8, 11.28, 16.97], [-2.99, 6.48, 18.89], [-1.79, 9.44, 18.88], [-0.59, 11.39, 19.93], [-4.19, 8.43, 19.93], [0.59, 2.51, 3.98], [4.19, 5.47, 3.98], [2.99, 3.52, 5.02], [1.79, 0.55, 5.02], [2.99, 5.36, 6.92], [1.79, 2.4, 6.92], [0.6, 0.46, 7.96], [4.19, 3.42, 7.97], [0.59, 2.31, 9.96], [4.15, 5.27, 9.93], [2.97, 3.28, 10.8], [1.79, 0.34, 10.8], [1.78, 0.33, 13.13], [2.99, 3.28, 13.12], [0.6, 2.32, 13.96], [4.15, 5.28, 13.98], [4.22, 3.41, 15.93], [0.58, 0.45, 15.92], [1.8, 2.39, 16.98], [3.0, 5.36, 16.99], [1.78, 0.55, 18.88], [2.99, 3.52, 18.89], [4.19, 5.47, 19.93], [0.59, 2.5, 19.93], [0.59, 8.43, 3.98], [4.19, 11.39, 3.98], [2.99, 9.44, 5.03], [1.79, 6.48, 5.02], [2.99, 11.28, 6.93], [1.78, 8.33, 6.94], [0.59, 6.38, 7.98], [4.19, 9.34, 7.97], [0.63, 8.2, 9.97], [4.18, 11.2, 9.96], [3.02, 9.2, 10.81], [1.81, 6.21, 10.8], [1.79, 6.22, 13.12], [3.02, 9.19, 13.12], [0.55, 8.23, 13.91], [4.19, 11.2, 13.95], [4.19, 9.34, 15.94], [0.6, 6.37, 15.94], [1.78, 8.33, 16.98], [2.99, 11.28, 16.98], [1.79, 6.48, 18.88], [2.98, 9.44, 18.88], [4.19, 11.39, 19.93], [0.59, 8.43, 19.92], [5.37, 8.43, 3.98], [8.97, 11.39, 3.98], [7.77, 9.44, 5.03], [6.57, 6.48, 5.03], [7.77, 11.29, 6.93], [6.57, 8.32, 6.93], [5.37, 6.36, 7.97], [8.96, 9.33, 7.97], [5.37, 8.25, 9.96], [8.96, 11.17, 9.94], [7.77, 9.19, 10.8], [6.52, 6.27, 10.8], [6.58, 6.22, 13.1], [7.78, 9.19, 13.11], [5.39, 8.22, 13.95], [8.96, 11.17, 13.98], [8.97, 9.33, 15.95], [5.38, 6.36, 15.93], [6.57, 8.32, 16.98], [7.77, 11.27, 17.0], [6.57, 6.48, 18.89], [7.77, 9.44, 18.89], [8.97, 11.39, 19.93], [5.37, 8.43, 19.93], [-1.85, 9.29, 11.41]], "top_of_the_easiest_route_A": [[-4.14, 10.6, 0.0], [-0.64, 7.63, 0.0], [0.64, 4.67, 0.0], [4.14, 1.71, 0.0], [0.64, 10.6, 0.0], [4.14, 7.63, 0.0], [5.42, 10.6, 0.0], [8.92, 7.63, 0.0], [-1.78, 11.53, 1.15], [-3.0, 8.57, 1.15], [-0.6, 9.53, 1.99], [-4.18, 6.57, 1.99], [-0.6, 9.53, 21.92], [-4.18, 6.57, 21.92], [-3.0, 8.57, 22.76], [-1.78, 11.53, 22.76], [3.0, 5.61, 1.15], [1.78, 2.65, 1.15], [4.18, 3.61, 1.99], [0.6, 0.65, 1.99], [4.18, 3.61, 21.92], [0.6, 0.65, 21.92], [1.78, 2.65, 22.76], [3.0, 5.61, 22.76], [3.0, 11.53, 1.15], [1.78, 8.57, 1.15], [4.18, 9.53, 1.99], [0.6, 6.57, 1.99], [4.18, 9.53, 21.92], [0.6, 6.57, 21.92], [1.78, 8.57, 22.76], [3.0, 11.53, 22.76], [7.78, 11.53, 1.15], [6.56, 8.57, 1.15], [8.95, 9.53, 1.99], [5.38, 6.57, 1.99], [8.95, 9.53, 21.92], [5.38, 6.57, 21.92], [6.56, 8.57, 22.76], [7.78, 11.53, 22.76], [-1.78, 7.5, 3.03], [-3.0, 10.46, 3.03], [-0.6, 7.39, 5.97], [-4.18, 10.36, 5.98], [-3.04, 10.28, 8.86], [-1.77, 7.28, 8.9], [-0.59, 7.1, 12.0], [-4.21, 10.17, 11.98], [-3.0, 10.28, 15.02], [-1.76, 7.27, 15.03], [-4.18, 10.36, 17.94], [-0.59, 7.4, 17.94], [-1.78, 7.5, 20.88], [-3.0, 10.46, 20.88], [3.0, 1.57, 3.02], [1.78, 4.53, 3.02], [4.18, 1.47, 5.97], [0.59, 4.43, 5.97], [1.78, 4.34, 8.91], [3.0, 1.38, 8.92], [4.15, 1.24, 11.97], [0.64, 4.2, 11.96], [1.79, 4.34, 15.0], [3.02, 1.39, 14.99], [0.6, 4.44, 17.94], [4.19, 1.47, 17.94], [3.0, 1.57, 20.88], [1.78, 4.53, 20.89], [3.0, 7.5, 3.03], [1.78, 10.46, 3.03], [4.17, 7.4, 5.98], [0.6, 10.36, 5.97], [1.8, 10.26, 8.98], [3.0, 7.26, 8.88], [4.13, 7.15, 11.96], [0.6, 10.18, 11.98], [1.82, 10.27, 14.92], [3.01, 7.28, 15.02], [0.6, 10.36, 17.94], [4.18, 7.4, 17.93], [3.0, 7.5, 20.88], [1.78, 10.46, 20.88], [7.78, 7.5, 3.02], [6.55, 10.45, 3.02], [8.96, 7.4, 5.97], [5.36, 10.36, 5.99], [6.57, 10.26, 8.93], [7.76, 7.31, 8.92], [8.94, 7.16, 11.96], [5.49, 10.14, 11.96], [6.57, 10.26, 14.98], [7.77, 7.32, 15.0], [5.37, 10.36, 17.93], [8.97, 7.4, 17.94], [7.78, 7.5, 20.88], [6.56, 10.46, 20.89], [-4.19, 8.43, 3.98], [-0.59, 11.39, 3.97], [-1.79, 9.44, 5.02], [-3.0, 6.47, 5.02], [-1.77, 11.28, 6.92], [-2.99, 8.31, 6.92], [-4.2, 6.36, 7.98], [-0.56, 9.33, 7.98], [-4.27, 8.2, 9.89], [-0.52, 11.29, 9.91], [-3.01, 6.24, 10.78], [-3.0, 6.25, 13.12], [-1.6, 9.15, 13.37], [-4.16, 8.25, 13.96], [-0.6, 11.25, 13.97], [-0.56, 9.32, 15.94], [-4.18, 6.38, 15.94], [-2.99, 8.32, 16.99], [-1.78, 11.28, 16.99], [-2.99, 6.48, 18.89], [-1.78, 9.44, 18.9], [-0.59, 11.39, 19.93], [-4.19, 8.43, 19.94], [0.59, 2.5, 3.97], [4.19, 5.46, 3.98], [2.99, 3.52, 5.01], [1.79, 0.56, 5.01], [2.98, 5.35, 6.9], [1.79, 2.4, 6.92], [0.62, 0.44, 7.94], [4.16, 3.41, 7.94], [0.61, 2.3, 9.96], [4.18, 5.26, 9.94], [2.99, 3.27, 10.81], [1.83, 0.31, 10.82], [1.79, 0.34, 13.12], [3.01, 3.28, 13.12], [0.6, 2.32, 13.97], [4.18, 5.28, 13.98], [4.2, 3.4, 15.95], [0.61, 0.43, 15.94], [1.79, 2.4, 16.98], [3.0, 5.35, 17.0], [1.79, 0.56, 18.89], [3.0, 3.52, 18.89], [4.19, 5.47, 19.93], [0.59, 2.5, 19.94], [0.58, 8.43, 3.98], [4.19, 11.38, 3.98], [2.99, 9.44, 5.02], [1.78, 6.48, 5.01], [2.98, 11.28, 6.93], [1.79, 8.32, 6.93], [0.59, 6.37, 7.97], [4.15, 9.35, 8.04], [0.76, 8.2, 10.03], [4.19, 11.15, 9.94], [1.83, 6.19, 10.81], [1.82, 6.21, 13.11], [3.05, 9.77, 12.24], [0.74, 8.21, 13.91], [4.2, 11.15, 14.0], [4.17, 9.35, 15.88], [0.61, 6.37, 15.95], [1.8, 8.33, 16.98], [2.99, 11.28, 16.98], [1.79, 6.48, 18.89], [2.99, 9.44, 18.89], [4.19, 11.39, 19.93], [0.59, 8.43, 19.93], [5.36, 8.43, 3.98], [8.96, 11.39, 3.97], [7.76, 9.44, 5.02], [6.57, 6.48, 5.02], [7.76, 11.27, 6.92], [6.56, 8.32, 6.93], [5.36, 6.39, 7.96], [8.97, 9.33, 7.97], [5.3, 8.26, 9.98], [8.97, 11.18, 9.96], [7.8, 9.19, 10.8], [6.51, 6.27, 10.79], [6.55, 6.24, 13.12], [7.79, 9.19, 13.11], [5.33, 8.24, 13.94], [8.97, 11.17, 13.97], [8.98, 9.33, 15.95], [5.38, 6.39, 15.95], [6.57, 8.33, 16.98], [7.77, 11.27, 17.0], [6.57, 6.48, 18.89], [7.77, 9.44, 18.9], [8.97, 11.39, 19.93], [5.37, 8.43, 19.93], [-1.85, 9.21, 10.9]]}, "run_times": ["search for forms and paths on the learned potential PET-MAD (191 atoms): 1,869 s on 16 vCPUs (Intel Xeon).", "r²SCAN relaxations of forms, paths and saddles in the DFT code, 12 runs (191 atoms): 14 to 109 s each on one H100.", "force constants on the learned potential PET-MAD, from which DFT's optimiser starts, 8 runs (191 atoms): 79 to 504 s each on 8 vCPUs (AMD EPYC, Intel Xeon).", "search for forms and paths on the learned potential PET-MAD, 11 runs (95 to 191 atoms): 2 to 336 s each on 8 vCPUs (AMD EPYC, Intel Xeon).", "r²SCAN single point, with a search for lower electronic states, in the DFT code, 14 runs (191 atoms): 31 to 42 s each on one H100.", "PBEsol stresses of the perfect crystal, for its lattice, in the DFT code (6 atoms): 76 s on 16 vCPUs (AMD EPYC).", "PBEsol single point, with a search for lower electronic states, in the DFT code, 4 runs (191 atoms): 21 to 30 s each on one H100.", "RPBE stresses of the perfect crystal, for its lattice, in the DFT code (6 atoms): 59 s on 16 vCPUs (AMD EPYC).", "RPBE single point, with a search for lower electronic states, in the DFT code, 4 runs (191 atoms): 21 to 26 s each on one H100.", "r²SCAN single point, with a search for lower electronic states, in the DFT code (192 atoms): 27 s on one H200.", "PBEsol single point, with a search for lower electronic states, in the DFT code (192 atoms): 19 s on one H200.", "RPBE single point, with a search for lower electronic states, in the DFT code (192 atoms): 24 s on one H200.", "r²SCAN relaxations of forms, paths and saddles in the DFT code, 11 runs (95 atoms): 129 to 361 s each on 8 vCPUs (AMD EPYC 9755).", "r²SCAN single point, with a search for lower electronic states, in the DFT code, 7 runs (95 to 96 atoms): 265 to 401 s each on 8 vCPUs (AMD EPYC, AMD EPYC 9755).", "PBEsol single point, with a search for lower electronic states, in the DFT code, 3 runs (95 to 96 atoms): 115 to 184 s each on 8 vCPUs (AMD EPYC, AMD EPYC 9755).", "RPBE single point, with a search for lower electronic states, in the DFT code, 3 runs (95 to 96 atoms): 99 to 198 s each on 8 vCPUs (AMD EPYC, AMD EPYC 9755)."]}